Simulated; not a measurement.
{"material": "Pm-3m SrTiO₃(100) on P-3m1 AgScSe₂(10-14)", "family": "junctions of semiconductors and insulators", "design": {"substrate": "AgScSe2", "film": "SrTiO3", "fit": 1}, "method": "One abrupt interface between two stoichiometric slabs in vacuum, at 0 K, with the film strained to the substrate. Indices are on the axes of each space group's standard setting. Each crystal was relaxed beforehand in r²SCAN+rVV10 in VASP. The learned potential PET-MAD ranked its faces and endings, and with D3 chose the arrangement, and but for magnetic metals and some other magnets set the film's thinning and inner displacements and each slab's far face, which DFT holds as they are. r²SCAN+rVV10 in our DFT code (PAW, 480 eV, dipole correction) relaxed up to 6 Å on each side of the interface, and the same atoms of each slab alone, for up to three pairs of endings. The values are those of the pair with the highest work of separation less the cost of its two cuts, which is the potential's less what the bare slabs gain in DFT. Band edges are those of the unstrained bulk crystals in HSE06, plus any spin–orbit shift from r²SCAN in VASP, lined up by the atoms' potentials in each slab's middle, and followed to the interface along any field there.", "check_against_measurements": {"summary": "The valence offsets were compared with published measurements on 103 pairs, whatever face was measured, and the conduction offsets on 40, many of them derived from measured gaps. They were 0.91 and 0.93 eV off (root mean square). Half of the valence offsets were within 0.38 eV, but 19 missed by over 1 eV, and the worst by 3.9 eV. Sorted afterwards, those with a face that is said to be made neutral by a partly filled plane, or with a warning of a field, did no better than predicting no change, and those with a gap of over 6 eV were about 1.2 eV off. The work and the dipole are unchecked. About a fifth of the library was added after this comparison: most of its magnets, ordered alloys and semimetals, every crystal of over 24 atoms, and those with Pr, Nd or a noble gas.", "properties": {"valence offset": {"bar": "missed, with a mean error in a change of 0.92 eV, against a bar of 0.35 and 1.76 for predicting no change", "least_change_taken_as_resolved": "0.95 eV"}, "conduction offset": {"bar": "missed, with a mean error in a change of 0.70 eV, against a bar of 0.35 and 1.42 for predicting no change", "least_change_taken_as_resolved": "0.95 eV"}}}, "warnings": ["Nothing tests how far the two crystals would react in time, or whether this interface could be grown. Other faces, endings or oxygen contents can give very different values."], "caution": "Some of these results are doubtful; see the notes after them.", "substrate": {"formula": "AgScSe2", "space_group": "P-3m1", "lattice_lengths_A": [3.885, 3.885, 6.591], "face": "(10-14)", "cells_in_the_ending": 1, "outer_planes_before_relaxing": "Se, AgSc at 0.9 Å, Se₂ at 1.6 Å, AgSc at 2.4 Å (the cut goes through a plane of Se₂, and leaves it partly filled, with Se)", "on_the_relaxed_bare_face": "each element's outermost atom lies at a depth of 0.0 Å for Se, 1.0 Å for Sc and 1.1 Å for Ag", "hse06_gap_eV": 1.35, "r2scan_rvv10_gap_without_spin_orbit_coupling_eV": 0.91, "spin_orbit_coupling_included": true, "bare_ionisation_energy_eV": 5.22, "bare_electron_affinity_eV": 3.86}, "film": {"formula": "SrTiO3", "space_group": "Pm-3m", "lattice_lengths_A": [3.902, 3.902, 3.902], "face": "(100)", "cells_in_the_ending": 1, "outer_planes_before_relaxing": "TiO₂, SrO at 2.0 Å", "on_the_relaxed_bare_face": "each element's outermost atom lies at a depth of 0.0 Å for O, 0.2 Å for Ti and 2.0 Å for Sr", "note": "The lattice lengths are the unstrained crystal's, and the bare levels the strained film's.", "hse06_gap_eV": 3.34, "r2scan_rvv10_gap_without_spin_orbit_coupling_eV": 2.27, "spin_orbit_coupling_included": true, "bare_ionisation_energy_eV": 7.22, "bare_electron_affinity_eV": 3.88}, "fit": "4 cells of SrTiO₃(100) on 1 of AgScSe₂(10-14), with [010] along [1-210], in 58.2 Å² and 160 atoms; the film is strained by −0.4% and −4.0% in the plane and +1.6% along its normal", "values": {"valence_offset_eV": -3.0, "conduction_offset_eV": -1.01, "work_of_separation_J_per_m2": 0.96, "shortest_distance_across_A": 2.18, "interface_dipole_eV": -0.99, "alignment": "staggered (type II), with the lower conduction edge in SrTiO₃ and the higher valence edge in AgScSe₂"}, "standard_errors": {"valence_offset_eV": 0.2, "conduction_offset_eV": 0.2, "interface_dipole_eV": 0.2}, "definitions": {"valence_offset_eV": "The film's valence edge less the substrate's.", "conduction_offset_eV": "The film's conduction edge less the substrate's.", "work_of_separation_J_per_m2": "The energy to part the interface into two relaxed slabs, with the film still strained.", "shortest_distance_across_A": "The shortest distance between an atom of the substrate and one of the film.", "interface_dipole_eV": "How far joining raises the film's levels against the substrate's, from where a common vacuum level puts them.", "standard_errors": "Rough allowances for tied endings, a field in a slab, charge in r²SCAN's bands or a semimetal's gap on the k-mesh. They aren't statistical, and leave out the method's own error."}, "search": ["the learned potential PET-MAD, with D3's dispersion, relaxed 32 placings of 2 pairs of endings, and has a work of separation of 1.13 J/m² for this one", "AgScSe₂ ends, before relaxing and in one cell of its face, in Se, AgSc at 0.9 Å, Se₂ at 1.6 Å, AgSc at 2.4 Å (the cut goes through a plane of Se₂, and leaves it partly filled, with Se)", "SrTiO₃ ends, before relaxing and in one cell of its face, in TiO₂, SrO at 2.0 Å"], "other_endings": ["in the same DFT with SrTiO₃ ending in SrO, TiO₂ at 2.0 Å, which ranks 0.05 J/m² behind: valence offset −2.19 eV, conduction offset −0.20 eV, dipole −2.90 eV and work of separation 0.90 J/m², with a bare ionisation energy of 4.50 eV for SrTiO₃ and O–Sc nearest across (its joined cell's furthest atom, of Se, moved 0.94 Å; less sure, for a field in a slab)"], "bonding": "shortest distance across 2.18 Å (O–Sc, the film's atom first); contacts within 1.17 times their covalent radii and 0.7 Å of both atoms' shortest: O–Sc 6.9 per nm² at 2.18–2.29 Å, Ti–Se 3.4 per nm² at 2.45–2.61 Å", "structure": {"cell_A": [[3.885, 0.0, 0.0], [0.0, 14.986, 0.0], [0.0, 0.0, 56.0]], "symbols": "Se Ag Sc Se Se Ag Sc Se Se Ag Sc Se Se Ag Sc Se Se Ag Sc Se Se Ag Sc Se Se Ag Sc Se Se Ag Sc Se Se Ag Sc Se Se Ag Sc Se Se Ag Sc Se Se Ag Sc Se Se Ag Sc Se Se Ag Sc Se Se Ag Sc Se Sr O Ti O O Sr O Ti O O Sr O Ti O O Sr O Ti O O Sr O Ti O O Sr O Ti O O Sr O Ti O O Sr O Ti O O Sr O Ti O O Sr O Ti O O Sr O Ti O O Sr O Ti O O Sr O Ti O O Sr O Ti O O Sr O Ti O O Sr O Ti O O Sr O Ti O O Sr O Ti O O Sr O Ti O O Sr O Ti O O", "substrate_atoms": 60, "positions_from_the_learned_potential_A": [[1.94, 11.6, 7.19], [0.01, 2.42, 8.3], [0.0, 10.14, 8.22], [3.88, 14.81, 8.55], [1.94, 8.29, 8.8], [1.94, 5.84, 9.66], [1.94, 13.13, 9.33], [1.94, 3.06, 9.98], [0.0, 11.53, 10.45], [3.88, 8.64, 10.88], [3.88, 1.13, 10.95], [3.88, 5.88, 11.63], [1.94, 14.54, 11.8], [1.94, 11.71, 12.47], [1.94, 4.23, 12.49], [1.94, 8.93, 13.03], [0.0, 2.54, 13.32], [-0.0, 14.74, 13.92], [0.0, 7.25, 13.92], [3.89, 11.95, 14.51], [1.94, 5.56, 14.8], [1.94, 2.78, 15.4], [1.94, 10.27, 15.4], [1.94, 14.97, 15.99], [0.0, 8.59, 16.28], [-0.0, 5.8, 16.88], [-0.0, 13.29, 16.88], [3.89, 3.01, 17.47], [1.94, 11.61, 17.76], [1.94, 8.82, 18.36], [1.94, 1.33, 18.36], [1.94, 6.03, 18.95], [0.0, 14.63, 19.24], [-0.0, 11.84, 19.84], [-0.0, 4.35, 19.84], [3.89, 9.05, 20.43], [1.94, 2.66, 20.72], [1.94, 14.86, 21.32], [1.94, 7.37, 21.32], [1.94, 12.08, 21.91], [0.0, 5.69, 22.2], [-0.0, 2.9, 22.8], [-0.0, 10.39, 22.8], [3.89, 0.11, 23.39], [1.94, 8.71, 23.68], [1.95, 5.9, 24.13], [1.94, 13.39, 24.28], [1.95, 2.97, 24.78], [0.01, 11.72, 25.15], [0.25, 8.83, 26.33], [0.0, 1.45, 25.83], [0.02, 6.19, 25.91], [1.96, 14.75, 26.83], [2.0, 12.22, 27.28], [1.95, 4.56, 26.9], [2.03, 9.88, 28.23], [3.88, 3.05, 28.01], [0.11, 0.5, 28.82], [0.07, 8.26, 29.65], [2.0, 6.55, 28.58], [0.09, 4.54, 48.63], [2.02, 2.67, 48.81], [2.03, 2.67, 46.87], [0.08, 2.67, 46.84], [2.02, 4.54, 46.82], [0.09, 4.54, 44.81], [2.03, 2.67, 44.84], [2.03, 2.67, 42.88], [0.08, 2.67, 42.88], [2.03, 4.54, 42.88], [0.08, 4.54, 40.89], [2.03, 2.67, 40.89], [2.03, 2.67, 38.91], [0.08, 2.67, 38.91], [2.03, 4.54, 38.91], [0.08, 4.54, 36.93], [2.03, 2.67, 36.93], [2.03, 2.67, 35.01], [0.09, 2.65, 34.97], [2.04, 4.52, 34.88], [0.1, 4.53, 32.98], [2.02, 2.48, 32.99], [2.13, 2.59, 31.11], [0.06, 2.58, 31.22], [2.0, 4.49, 31.14], [0.09, 0.79, 48.63], [2.02, 13.91, 48.81], [2.03, 13.9, 46.87], [0.08, 13.91, 46.84], [2.02, 0.79, 46.82], [0.09, 0.79, 44.81], [2.03, 13.91, 44.84], [2.03, 13.91, 42.88], [0.08, 13.91, 42.88], [2.03, 0.79, 42.88], [0.08, 0.79, 40.89], [2.03, 13.91, 40.89], [2.03, 13.91, 38.91], [0.08, 13.91, 38.91], [2.03, 0.79, 38.91], [0.08, 0.79, 36.93], [2.03, 13.91, 36.93], [2.03, 13.91, 35.03], [0.09, 13.89, 34.95], [2.04, 0.78, 35.0], [0.11, 0.8, 33.08], [2.02, 14.04, 32.93], [2.08, 13.98, 31.09], [0.06, 13.98, 31.01], [1.97, 0.79, 30.52], [0.09, 12.03, 48.63], [2.02, 10.16, 48.81], [2.03, 10.16, 46.87], [0.08, 10.16, 46.84], [2.02, 12.03, 46.82], [0.09, 12.03, 44.81], [2.03, 10.16, 44.84], [2.03, 10.16, 42.88], [0.08, 10.16, 42.88], [2.03, 12.03, 42.88], [0.08, 12.03, 40.89], [2.03, 10.16, 40.89], [2.03, 10.16, 38.91], [0.08, 10.16, 38.91], [2.03, 12.03, 38.91], [0.08, 12.03, 36.93], [2.03, 10.16, 36.93], [2.01, 10.16, 34.97], [0.09, 10.19, 34.94], [2.04, 12.05, 34.86], [0.09, 12.04, 32.95], [2.02, 10.16, 32.92], [2.01, 10.25, 30.98], [0.07, 10.0, 30.95], [1.99, 12.08, 30.98], [0.09, 8.29, 48.63], [2.02, 6.41, 48.81], [2.03, 6.41, 46.87], [0.08, 6.41, 46.84], [2.02, 8.29, 46.82], [0.09, 8.29, 44.81], [2.03, 6.41, 44.84], [2.03, 6.41, 42.88], [0.08, 6.41, 42.88], [2.03, 8.29, 42.88], [0.08, 8.29, 40.89], [2.03, 6.41, 40.89], [2.03, 6.41, 38.91], [0.08, 6.41, 38.91], [2.03, 8.29, 38.91], [0.08, 8.29, 36.93], [2.03, 6.41, 36.93], [2.01, 6.41, 34.96], [0.09, 6.41, 34.98], [2.04, 8.31, 34.95], [0.07, 8.29, 33.04], [2.02, 6.46, 33.02], [2.01, 6.3, 31.03], [0.07, 6.61, 31.12], [2.01, 8.31, 30.83]], "relaxed_positions_A": [[1.94, 11.6, 7.19], [0.01, 2.42, 8.3], [0.0, 10.14, 8.22], [3.88, 14.81, 8.55], [1.94, 8.29, 8.8], [1.94, 5.84, 9.66], [1.94, 13.13, 9.33], [1.94, 3.06, 9.98], [0.0, 11.53, 10.45], [3.88, 8.64, 10.88], [3.88, 1.13, 10.95], [3.88, 5.88, 11.63], [1.94, 14.54, 11.8], [1.94, 11.71, 12.47], [1.94, 4.23, 12.49], [1.94, 8.93, 13.03], [0.0, 2.54, 13.32], [0.0, 14.74, 13.92], [0.0, 7.25, 13.92], [3.89, 11.95, 14.51], [1.94, 5.56, 14.8], [1.94, 2.78, 15.4], [1.94, 10.27, 15.4], [1.94, 14.97, 15.99], [0.0, 8.59, 16.28], [0.0, 5.8, 16.88], [0.0, 13.29, 16.88], [3.89, 3.01, 17.47], [1.94, 11.61, 17.76], [1.94, 8.82, 18.36], [1.94, 1.33, 18.36], [1.94, 6.03, 18.95], [0.0, 14.63, 19.24], [0.0, 11.84, 19.84], [0.0, 4.35, 19.84], [3.89, 9.05, 20.43], [1.94, 2.66, 20.72], [1.94, 14.86, 21.32], [1.94, 7.37, 21.32], [1.94, 12.08, 21.91], [0.0, 5.69, 22.2], [0.0, 2.9, 22.8], [0.0, 10.39, 22.8], [3.89, 0.11, 23.39], [1.94, 8.71, 23.68], [1.95, 5.9, 24.11], [1.95, 13.38, 24.26], [1.95, 2.97, 24.77], [0.01, 11.7, 25.18], [0.26, 8.89, 26.06], [0.0, 1.45, 25.8], [0.01, 6.2, 25.93], [1.96, 14.77, 26.83], [1.98, 12.24, 27.27], [1.94, 4.56, 26.89], [2.0, 9.94, 28.3], [3.88, 3.06, 28.02], [0.11, 0.49, 28.81], [0.06, 8.26, 29.66], [2.0, 6.59, 28.59], [0.08, 4.55, 48.65], [2.02, 2.68, 48.83], [2.02, 2.67, 46.89], [0.08, 2.68, 46.86], [2.02, 4.55, 46.84], [0.08, 4.55, 44.83], [2.02, 2.68, 44.86], [2.02, 2.68, 42.9], [0.08, 2.68, 42.9], [2.02, 4.55, 42.9], [0.08, 4.55, 40.91], [2.02, 2.68, 40.91], [2.02, 2.68, 38.93], [0.08, 2.68, 38.93], [2.02, 4.55, 38.93], [0.08, 4.55, 36.95], [2.02, 2.68, 36.95], [2.03, 2.67, 35.01], [0.08, 2.67, 34.99], [2.02, 4.53, 34.9], [0.09, 4.54, 32.98], [2.01, 2.5, 33.0], [2.13, 2.6, 31.12], [0.05, 2.6, 31.25], [1.99, 4.5, 31.15], [0.08, 0.8, 48.65], [2.02, 13.92, 48.83], [2.02, 13.91, 46.89], [0.08, 13.91, 46.86], [2.02, 0.8, 46.84], [0.08, 0.8, 44.83], [2.02, 13.92, 44.86], [2.02, 13.92, 42.9], [0.08, 13.92, 42.9], [2.02, 0.8, 42.9], [0.08, 0.8, 40.91], [2.02, 13.92, 40.91], [2.02, 13.92, 38.93], [0.08, 13.92, 38.93], [2.02, 0.8, 38.93], [0.08, 0.8, 36.95], [2.02, 13.92, 36.95], [2.03, 13.91, 35.03], [0.08, 13.91, 34.97], [2.02, 0.79, 35.03], [0.1, 0.8, 33.07], [2.02, 14.06, 32.95], [2.07, 13.98, 31.11], [0.05, 13.98, 31.05], [1.96, 0.8, 30.56], [0.08, 12.04, 48.65], [2.02, 10.17, 48.83], [2.02, 10.17, 46.89], [0.08, 10.17, 46.86], [2.02, 12.04, 46.84], [0.08, 12.04, 44.83], [2.02, 10.17, 44.86], [2.02, 10.17, 42.9], [0.08, 10.17, 42.9], [2.02, 12.04, 42.9], [0.08, 12.04, 40.91], [2.02, 10.17, 40.91], [2.02, 10.17, 38.93], [0.08, 10.17, 38.93], [2.02, 12.04, 38.93], [0.08, 12.04, 36.95], [2.02, 10.17, 36.95], [2.01, 10.17, 34.93], [0.08, 10.2, 34.97], [2.02, 12.07, 34.9], [0.08, 12.02, 32.92], [2.01, 10.17, 32.96], [2.0, 10.26, 30.89], [0.06, 10.0, 30.97], [1.99, 12.09, 31.05], [0.08, 8.3, 48.65], [2.02, 6.42, 48.83], [2.02, 6.42, 46.89], [0.08, 6.42, 46.86], [2.02, 8.3, 46.84], [0.08, 8.3, 44.83], [2.02, 6.42, 44.86], [2.02, 6.42, 42.9], [0.08, 6.42, 42.9], [2.02, 8.3, 42.9], [0.08, 8.3, 40.91], [2.02, 6.42, 40.91], [2.02, 6.42, 38.93], [0.08, 6.42, 38.93], [2.02, 8.3, 38.93], [0.08, 8.3, 36.95], [2.02, 6.42, 36.95], [2.02, 6.43, 34.96], [0.08, 6.41, 35.0], [2.02, 8.31, 34.98], [0.07, 8.31, 33.04], [2.01, 6.47, 33.03], [2.01, 6.31, 31.02], [0.06, 6.63, 31.12], [2.0, 8.32, 30.87]], "largest_force_eV_per_A": 0.044}, "notes_on_the_results": {"warnings": ["AgScSe₂'s bare levels, and so the dipole, are those of its partly filled plane, and may be far from a real surface's. So may the line-up, where the crystals hardly bond.", "Alone, the slab of SrTiO₃ carries a field, by which its bare levels were moved 0.14 eV.", "In the slab of SrTiO₃, the elements' potentials have shifted from the bulk's by amounts that differ by 0.29 eV, and their mean places its edges.", "In r²SCAN's narrower gaps the two crystals' bands overlap, so charge that passes between them may make the offsets too small.", "The joined cell has rearranged, moving an atom of Se in AgScSe₂ by 1.3 Å, and another search could end elsewhere."]}, "run_times": ["structure search with the learned potential PET-MAD and D3 (160 atoms): 504 s on 16 vCPUs (AMD EPYC).", "r²SCAN+rVV10 potentials and edges of a bulk crystal in our DFT code, 2 runs (4 to 5 atoms): 3 to 4 s each on 16 vCPUs (AMD EPYC).", "HSE06 band edges of a bulk crystal in our DFT code, 2 runs (4 to 5 atoms): 5 to 14 s each on 16 vCPUs (AMD EPYC, Intel Xeon).", "r²SCAN+rVV10 relaxation of a slab in our DFT code, 5 runs (60 to 160 atoms): 63 to 1,448 s each on 16 vCPUs (AMD EPYC, Intel Xeon).", "r²SCAN+rVV10 single point of a slab in our DFT code, 5 runs (60 to 160 atoms): 49 to 692 s each on 16 vCPUs (AMD EPYC, Intel Xeon)."]}